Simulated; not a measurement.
{"property": "wetting of a surface by a metal: the energies of its first pseudomorphic layers", "metal": "Pd", "substrate": "Au(100)", "series": ["Whole layers on Au(100), by the metal", "Whole layers of Pd, by the substrate"], "slab": "The slab was cut from the bulk crystal, and its lowest 2 atoms are held. Its cell has 9 atoms.", "method": "Plane-wave PAW DFT, with a dipole correction, a 17×17 k-mesh and 0.15 eV of Gaussian smearing, from which the energies are extrapolated to none. r²SCAN+rVV10 (cutoff 450 eV) chose the structures. PBEsol (420 eV), rev-vdW-DF2 (420 eV) and RPBE (420 eV) relaxed those again wherever they give a value, with no wider search. Each of these has its own lattice constant. In the DFT code each final energy had a search for lower electronic states with collinear spins, which doesn't try every magnetic order. There is no spin–orbit, zero-point or thermal term, and no vibrations were calculated. The free atom is in each method's lowest state, which needn't be the real atom's.", "search": "Each layer has one atom in the face's smallest cell. It was relaxed from each deep hollow of the best stack so far. Each method then relaxed the best again from a shifted start with no symmetry, while the other places may be saddles. The buried layer began as the first, with its atom and the substrate's top one swapped. The face's smallest cell allows nothing with a longer period, such as a slightly denser or looser layer, a dislocation, a ripple, or an alloy or antiferromagnetic order within a layer, any of which could lie lower. The clean face is unreconstructed too, which favours wetting where the real one reconstructs.", "definitions": "A layer's energy is the best stack's with it less the best without it, for each atom, over the unstrained bulk metal. If the first is negative, a whole layer is lower than large islands on this bare surface, so the metal wets it in equilibrium. If it's positive, this pseudomorphic layer alone doesn't wet.", "known_errors": "This method missed our own mark against measurements. In r²SCAN+rVV10 the first layer's sign gave the observed growth in 29 of 35 pairs, and wrongly said 'wets' in 1 and 'does not wet' in 5, while guessing that metals alone are wetted gets 29. Most of the latter misses are cobalt's. Real growth needn't be in equilibrium, and no nitride or carbide was among those pairs. On twelve of their own faces, metals' layers, which should be zero, were within 0.04 eV of it (about 1% of their cohesive energies). The smallest cell can hold a layer that isn't stable. Growing a stack layer by layer can miss a lower one. ", "doubts": ["Bulk Pd is magnetic in r²SCAN+rVV10 and RPBE, which the real metal isn't."], "layers'_energies_over_the_bulk_metal_eV": {"layer 1": {"r²SCAN+rVV10": 0.26, "PBEsol": 0.29, "rev-vdW-DF2": 0.28, "RPBE": 0.24}, "layer 2": {"r²SCAN+rVV10": 0.06, "PBEsol": 0.05, "rev-vdW-DF2": 0.05, "RPBE": 0.05}, "layer 3": {"r²SCAN+rVV10": 0.0, "PBEsol": 0.03, "rev-vdW-DF2": 0.02, "RPBE": 0.02}}, "agreement_on_the_sign": {"layer 1": "all 4 methods agree", "layer 2": "all 4 methods agree", "layer 3": "too close to tell, as a value is within 0.04 eV of zero"}, "first_layer's_change_of_the_surface_energy_J_per_m2": {"r²SCAN+rVV10": 0.49, "PBEsol": 0.56, "rev-vdW-DF2": 0.52, "RPBE": 0.43}, "first_layer's_binding_against_free_atoms_eV": {"r²SCAN+rVV10": 4.18, "PBEsol": 4.15, "rev-vdW-DF2": 3.75, "RPBE": 2.86}, "first_layer_buried_under_the_substrate's_top_layer_over_lying_on_it_eV": {"r²SCAN+rVV10": -0.49, "PBEsol": -0.48, "rev-vdW-DF2": -0.47, "RPBE": -0.45}, "free_atom's_unpaired_electrons": {"r²SCAN+rVV10": 0.0, "PBEsol": 0.0, "rev-vdW-DF2": 0.0, "RPBE": 0.0}, "bulk_metal_cohesive_energy_eV": {"r²SCAN+rVV10": 4.44, "PBEsol": 4.44, "rev-vdW-DF2": 4.02, "RPBE": 3.09}, "in_r²SCAN+rVV10": {"surface_cell_ang": [[2.9, 0.0], [0.0, 2.9]], "bulk_metal": "fcc, with a = 3.890 Å", "principal_strains_of_the_layers_percent": {"against its own fcc (100)": [5.4, 5.4]}, "clean_slab": {"work_function_eV": 5.17}, "with 1 layer": {"neighbours_beneath_from_the_first_layer_up": ["4 Au at 2.78 Å, and straight above Au at a depth of 3.91 Å"], "bader_charges_from_the_first_layer_up_e": [0.0], "Hirshfeld_moments_from_the_first_layer_up_muB": [0.0], "top_layer's_d_band_centre_within_-10_to_8_eV_of_the_Fermi_level_eV": -1.43, "work_function_eV": 5.05, "atoms_ang": ["Au 0.000 0.000 2.000", "Au 1.450 1.450 4.050", "Au 0.000 0.000 6.099", "Au 1.450 1.450 8.154", "Au 0.000 0.000 10.207", "Au 1.450 1.450 12.261", "Au 0.000 0.000 14.314", "Au 1.450 1.450 16.361", "Au 0.000 0.000 18.398", "Pd 1.450 1.450 20.271"]}, "with 2 layers": {"neighbours_beneath_from_the_first_layer_up": ["4 Au at 2.80 Å, and straight above Au at a depth of 3.94 Å", "4 Pd at 2.71 Å, and straight above Au at a depth of 3.67 Å"], "bader_charges_from_the_first_layer_up_e": [0.06, -0.03], "Hirshfeld_moments_from_the_first_layer_up_muB": [0.18, 0.28], "top_layer's_d_band_centre_within_-10_to_8_eV_of_the_Fermi_level_eV": -1.58, "work_function_eV": 5.1, "atoms_ang": ["Au 0.000 0.000 2.000", "Au 1.450 1.450 4.050", "Au 0.000 0.000 6.100", "Au 1.450 1.450 8.155", "Au 0.000 0.000 10.208", "Au 1.450 1.450 12.263", "Au 0.000 0.000 14.315", "Au 1.450 1.450 16.366", "Au 0.000 0.000 18.404", "Pd 1.450 1.450 20.305", "Pd 2.900 2.900 22.074"]}, "with 3 layers": {"neighbours_beneath_from_the_first_layer_up": ["4 Au at 2.80 Å, and straight above Au at a depth of 3.95 Å", "4 Pd at 2.72 Å, and straight above Au at a depth of 3.70 Å", "4 Pd at 2.70 Å, and straight above Pd at a depth of 3.54 Å"], "bader_charges_from_the_first_layer_up_e": [0.03, 0.04, -0.03], "Hirshfeld_moments_from_the_first_layer_up_muB": [0.23, 0.38, 0.42], "top_layer's_d_band_centre_within_-10_to_8_eV_of_the_Fermi_level_eV": -1.7, "work_function_eV": 5.04, "atoms_ang": ["Au 0.000 0.000 2.000", "Au 1.450 1.450 4.050", "Au 0.000 0.000 6.100", "Au 1.450 1.450 8.154", "Au 0.000 0.000 10.208", "Au 1.449 1.449 12.262", "Au -0.001 -0.001 14.315", "Au 1.449 1.449 16.365", "Au -0.001 -0.001 18.406", "Pd 1.449 1.449 20.318", "Pd 2.899 2.899 22.107", "Pd 4.348 4.348 23.862"]}, "with the buried layer": {"top_atoms_ang": ["Au 0.000 0.000 14.300", "Au 1.450 1.450 16.333", "Pd 0.000 0.000 18.233", "Au 1.450 1.450 20.124"]}}, "run_times": ["r²SCAN+rVV10 relaxation of a bulk metal in the DFT code, 2 runs (1 atoms): 8 to 9 s each on 8 vCPUs (AMD EPYC).", "r²SCAN+rVV10 relaxation of a clean slab (9 atoms): 78 s on 16 vCPUs (AMD EPYC).", "r²SCAN+rVV10 relaxation of whole layers, with the search for lower states, in the DFT code, 4 runs (10 to 12 atoms): 137 to 487 s each on 8 vCPUs (AMD EPYC).", "r²SCAN+rVV10 relaxation of whole layers from a shifted start, with no symmetry, in the DFT code, 8 runs (10 to 12 atoms): 78 to 321 s each on 8 vCPUs (AMD EPYC).", "PBEsol relaxation of a bulk metal in the DFT code, 2 runs (1 atoms): 7 s each on 8 vCPUs (AMD EPYC).", "PBEsol relaxation of a clean slab (9 atoms): 11 s on 16 vCPUs (AMD EPYC).", "PBEsol relaxation of whole layers, with the search for lower states, in the DFT code, 4 runs (10 to 12 atoms): 66 to 163 s each on 8 vCPUs (AMD EPYC).", "PBEsol relaxation of whole layers from a shifted start, with no symmetry, in the DFT code, 4 runs (10 to 12 atoms): 63 to 244 s each on 8 vCPUs (AMD EPYC).", "rev-vdW-DF2 relaxation of a bulk metal in the DFT code, 2 runs (1 atoms): 7 to 9 s each on 8 vCPUs (AMD EPYC).", "rev-vdW-DF2 relaxation of a clean slab (9 atoms): 9 s on 16 vCPUs (AMD EPYC).", "rev-vdW-DF2 relaxation of whole layers, with the search for lower states, in the DFT code, 4 runs (10 to 12 atoms): 82 to 219 s each on 8 vCPUs (AMD EPYC).", "rev-vdW-DF2 relaxation of whole layers from a shifted start, with no symmetry, in the DFT code, 4 runs (10 to 12 atoms): 80 to 393 s each on 8 vCPUs (AMD EPYC).", "RPBE relaxation of a bulk metal in the DFT code, 2 runs (1 atoms): 7 to 12 s each on 8 vCPUs (AMD EPYC).", "RPBE relaxation of a clean slab (9 atoms): 8 s on 16 vCPUs (AMD EPYC).", "RPBE relaxation of whole layers, with the search for lower states, in the DFT code, 4 runs (10 to 12 atoms): 70 to 166 s each on 8 vCPUs (AMD EPYC).", "RPBE relaxation of whole layers from a shifted start, with no symmetry, in the DFT code, 4 runs (10 to 12 atoms): 82 to 157 s each on 8 vCPUs (AMD EPYC).", "r²SCAN+rVV10 single point of a clean slab, with the search for lower states, in the DFT code (9 atoms): 63 s on 16 vCPUs (AMD EPYC).", "r²SCAN+rVV10 states of a free atom in the DFT code (1 atoms): 108 s on 8 vCPUs (AMD EPYC).", "PBEsol single point of a clean slab, with the search for lower states, in the DFT code (9 atoms): 38 s on 16 vCPUs (AMD EPYC).", "PBEsol states of a free atom in the DFT code (1 atoms): 14 s on 8 vCPUs (AMD EPYC).", "rev-vdW-DF2 single point of a clean slab, with the search for lower states, in the DFT code (9 atoms): 39 s on 16 vCPUs (AMD EPYC).", "rev-vdW-DF2 states of a free atom in the DFT code (1 atoms): 28 s on 8 vCPUs (AMD EPYC).", "RPBE single point of a clean slab, with the search for lower states, in the DFT code (9 atoms): 40 s on 16 vCPUs (AMD EPYC).", "RPBE states of a free atom in the DFT code (1 atoms): 18 s on 8 vCPUs (AMD EPYC)."]}